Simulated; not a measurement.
{"series": "incorporation of an adatom, as the dopant changes (crystal: Ge; face: (001)-2×1; cover: none)", "what_changes": "the dopant", "about": "These values are gathered from the members' own records, and the series may have further members that aren't given here. A pair of members is compared in the methods that have both. The methods disagree on it if two put it in opposite orders, each by more than any stated margin, and it's otherwise too close to tell if one is within that margin. Signs are counted likewise. A percentage is null where the mean size is within the margin. Agreement between methods doesn't show that they're right.", "quantities": [{"quantity": "the incorporation energy, in eV", "methods_and_checks": ["Plane-wave PAW DFT on slabs in the DFT code, with no zero-point terms. A learned potential proposed the structures, r²SCAN+rVV10 converged them, and any other method is a single point on those. This sort of energy hasn't been checked against measurements. RPBE has no dispersion term, so can put a state that dispersion binds, as it does a large adsorbed molecule, far too high. The methods' agreement is therefore also counted without it."], "members": [{"member": "Al", "r²SCAN+rVV10": -0.14, "HSE06-D3(BJ)": -0.15, "rev-vdW-DF2": -0.15, "RPBE": -0.17}, {"member": "As", "r²SCAN+rVV10": -0.28, "HSE06-D3(BJ)": -0.27, "rev-vdW-DF2": -0.34, "RPBE": -0.36}, {"member": "B", "note": "Its own record lists a doubt.", "r²SCAN+rVV10": -0.82, "HSE06-D3(BJ)": -0.94, "rev-vdW-DF2": -0.97, "RPBE": -0.98}, {"member": "Bi", "r²SCAN+rVV10": -0.22, "HSE06-D3(BJ)": -0.22, "rev-vdW-DF2": -0.25, "RPBE": -0.25}, {"member": "C", "note": "Its own record lists a doubt.", "r²SCAN+rVV10": -0.8, "HSE06-D3(BJ)": -0.83, "rev-vdW-DF2": -0.87, "RPBE": -0.98}, {"member": "Ga", "r²SCAN+rVV10": 0.03, "HSE06-D3(BJ)": 0.07, "rev-vdW-DF2": 0.07, "RPBE": 0.09}, {"member": "In", "r²SCAN+rVV10": 0.18, "HSE06-D3(BJ)": 0.29, "rev-vdW-DF2": 0.35, "RPBE": 0.47}, {"member": "N", "r²SCAN+rVV10": -0.04, "HSE06-D3(BJ)": 0.07, "rev-vdW-DF2": -0.11, "RPBE": -0.14}, {"member": "P", "r²SCAN+rVV10": -0.26, "HSE06-D3(BJ)": -0.25, "rev-vdW-DF2": -0.33, "RPBE": -0.36}, {"member": "Pb", "r²SCAN+rVV10": 0.2, "HSE06-D3(BJ)": 0.2, "rev-vdW-DF2": 0.19, "RPBE": 0.22}, {"member": "S", "r²SCAN+rVV10": 0.07, "HSE06-D3(BJ)": 0.12, "rev-vdW-DF2": -0.24, "RPBE": -0.15}, {"member": "Sb", "r²SCAN+rVV10": -0.26, "HSE06-D3(BJ)": -0.27, "rev-vdW-DF2": -0.3, "RPBE": -0.31}, {"member": "Se", "r²SCAN+rVV10": 0.0, "HSE06-D3(BJ)": 0.02, "rev-vdW-DF2": -0.28, "RPBE": -0.19}, {"member": "Si", "r²SCAN+rVV10": -0.28, "HSE06-D3(BJ)": -0.27, "rev-vdW-DF2": -0.28, "RPBE": -0.3}, {"member": "Sn", "r²SCAN+rVV10": 0.12, "HSE06-D3(BJ)": 0.12, "rev-vdW-DF2": 0.13, "RPBE": 0.13}, {"member": "Te", "r²SCAN+rVV10": -0.11, "HSE06-D3(BJ)": -0.14, "rev-vdW-DF2": -0.33, "RPBE": -0.21}], "agreement": {"margin": 0.03, "all methods but RPBE": {"on_each_member's_sign": {"agree": 12, "disagree": 2, "too_close_to_tell": 2}, "on_each_pair's_order": {"agree": 92, "disagree": 7, "too_close_to_tell": 21}}, "all methods": {"on_each_member's_sign": {"agree": 12, "disagree": 2, "too_close_to_tell": 2}, "on_each_pair's_order": {"agree": 90, "disagree": 7, "too_close_to_tell": 23}}, "HSE06-D3(BJ) against r²SCAN+rVV10": {"on_each_member's_sign": {"agree": 13, "disagree": 1, "too_close_to_tell": 2}, "on_each_pair's_order": {"agree": 106, "disagree": 1, "too_close_to_tell": 13}, "mean_difference": 0.01, "mean_absolute_difference_as_percent_of_the_mean_size": 14.7, "mean_absolute_difference_in_changes_between_members_as_percent_of_their_mean_size": 17.5}, "rev-vdW-DF2 against r²SCAN+rVV10": {"on_each_member's_sign": {"agree": 13, "disagree": 1, "too_close_to_tell": 2}, "on_each_pair's_order": {"agree": 95, "disagree": 7, "too_close_to_tell": 18}, "mean_difference": -0.0688, "mean_absolute_difference_as_percent_of_the_mean_size": 40.4, "mean_absolute_difference_in_changes_between_members_as_percent_of_their_mean_size": 40.8}, "RPBE against r²SCAN+rVV10": {"on_each_member's_sign": {"agree": 13, "disagree": 1, "too_close_to_tell": 2}, "on_each_pair's_order": {"agree": 103, "disagree": 2, "too_close_to_tell": 15}, "mean_difference": -0.055, "mean_absolute_difference_as_percent_of_the_mean_size": 43.0, "mean_absolute_difference_in_changes_between_members_as_percent_of_their_mean_size": 40.0}}}]}